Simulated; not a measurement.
{"film": "amorphous In–Ga–Zn oxide (In:Ga:Zn = 1:1:2)", "defect": "two H in an oxygen vacancy", "series": "Pairs of H in oxygen vacancies in amorphous In–Ga–Zn oxide (In:Ga:Zn = 1:1:2), from site to site", "method": "Plane-wave PAW DFT in our DFT code, at the one k-point (¼, ¼, ¼) and at the film's own fixed lattice. r²SCAN found the structures, with the middle of a smooth cutoff at 330 eV in the searches and then at 540 eV. HSE06, DD-PBE0 and HISS are single points at those structures, at 510 eV. DD-PBE0 has 1/ε∞ = 0.28 of exact exchange, by the film's calculated ε∞, and HISS is a double range-separated hybrid. An even number of electrons was relaxed without spin, and then tested for a lower magnetic state in r²SCAN, but in the hybrids only at saddles with a narrow gap. \"HSE06, relaxed\" is no single point, but has each structure converged again in HSE06. At each charge DFT relaxed starting structures about the site, and for a full shell that stayed there a learned potential proposed more. The lowest form at the site was taken, which needn't be the lowest in the cell. Where hops were searched, it then settled, step by step, into any lower minimum that it reaches with its electrons kept, either over less than 0.2 eV or, if that minimum is no hop away, by a way no higher than its lowest hop. Values are for the settled form unless they say otherwise. At charge 0 only forms with both H on metals were searched, and others may lie lower. At +2, which was searched less widely, the pair is H₂, or one H on metal with a hydroxyl near it. A hop moves an O or H by over 1.5 Å to another site, or changes what an H is bonded to. It keeps any trapped electrons at every minimum and saddle on its way, and in r²SCAN has a barrier back of at least 0.15 eV. Its barrier is r²SCAN's highest saddle over the start, with no zero-point energy or correction for images. Where it has several, those within 0.1 eV of that one were tested too, and some lower ones, as where its prefactor is large. Its rate adds the waiting time over any of them that lengthens the wait by a quarter or more in some method. An untested one may still be the slowest. A rate is along that one way, and counts no time in any minimum but the start. A hop's end may fall further. A single hop may be undone, so these aren't the activation energies of diffusion. Climbing-image nudged elastic bands (NEBs) ran towards the likeliest neighbouring minima. A saddle was sought at each hump, and any that converged was relaxed down both sides, until saddles, or NEBs with no hump, joined the two ends, or a few rounds had run. The lowest hops found are given, with each sort of end in turn. Rates are from harmonic transition-state theory with quantum modes and no thermal expansion, times Skodje and Truhlar's tunnelling factor for a parabolic barrier. A prefactor is one saddle's rate divided by exp(−barrier/kT), so it includes the zero-point energy, which the barrier leaves out. Every method's rate has r²SCAN's prefactor, in which any other mode within 15 cm⁻¹ of zero counts as 15. The modes are the whole cell's, at the lower cutoff. Structures and charges are r²SCAN's. In, Ga and Zn count as bonded to O within 2.65, 2.35 and 2.5 Å, and to H within 2.45, 2.2 and 2.25. A bond to O is broken or made if it passes that by 0.15 Å on both sides. Coordinates are in Å from the O, the vacant site, the H or the middle of two H.", "film's_making": "The film is modelled by 8 cubic, periodic and stoichiometric cells of 162 atoms, with no surface and no hydrogen of their own. A learned potential cooled each from a melt, at 30 K/ps from 1,900 to 700 K, at no pressure. Most compositions were cooled more slowly, but those like this one then tend to crystallise. r²SCAN relaxed the cells to zero pressure, though a cube keeps a shear stress of about 1 GPa, and aged them: it put a vacancy (neutral, and +2) or a proton at each O, or a hydride beside each metal atom, relaxed, undid that and relaxed again, and kept any form that was over 0.04 eV lower with no O–O or metal–metal bond. A wider search can still find lower ones. A sputtered or ALD film isn't made so, and its structure may differ.", "known_errors": "At 34 sites r²SCAN's search was repeated with twice the effort and another seed. Of their 50 lowest barriers, 37 stayed within 0.05 eV. The rest moved by a median of 24%, and three several-fold, mostly as the defect began in another form. At the full cutoff and with opposite finite differences, 12 hops' r²SCAN prefactors moved by 0.08 of a decade (root mean square; 20%), but the harmonic approximation itself wasn't tested. Converged again in cells eight times as large, in r²SCAN at the lower cutoff, 61 barriers moved by 0.10 eV (root mean square; 12% of their mean), and most where the defect rearranges the film widely. Nine more had saddles whose filled level lay over r²SCAN's conduction edge or within 0.3 eV of it, and at least four of those ionised. Even with their electrons kept at the defect, the nine fell by 25% on average (17% in HSE06 at those structures), and two by over 75%. At the same structures, 31 r²SCAN barriers differed in VASP by 0.05 eV (root mean square; 6%). Against the RPA at the same structures, 36 barriers of defects with H were on average 12% lower in r²SCAN, and 7 to 8% in HSE06 and DD-PBE0, while HISS's scattered by 12%. For 24 of bare vacancies, the root mean square difference was 5% in HSE06 and DD-PBE0, 10% in r²SCAN and 14% in HISS.", "lab_check": "We found no measured barrier or rate that is known to be this defect's, so these values are unchecked. Models of films' anneals and transistors' drift that were built on like calculations have missed their tests against measurements.", "cell": {"atoms": "In18 Ga18 Zn36 O90", "side_Å": 12.79, "film's_density_g/cm³": 5.67}, "site": "cell 2, site 126 (In3Zn), an O that was chosen at random, apart from its cell's others", "charges": [{"charge": "0", "start": {"vacant_O_site_in_the_perfect_film": {"its_metals_(and_how_many_O_each_has)": "Zn at 1.97 Å (4 O), In at 2.12 Å (5 O), In at 2.17 Å (6 O), In at 2.30 Å (5 O)", "Bader_charge_e": -1.28, "electron's_potential_energy_over_the_mean_at_O_eV": -0.23}, "hydrogen_is": "two H on metals", "hydrogen": [{"nearest_O_Å": 2.341, "its_metals": "In at 1.73 Å (4 O), Zn at 2.00 Å (4 O)", "other_H_Å": 2.658, "Bader_charge_e": -0.35}, {"nearest_O_Å": 2.589, "its_metals": "Zn at 1.69 Å (3 O), In at 1.80 Å (4 O)", "other_H_Å": 2.658, "Bader_charge_e": -0.41}]}, "search": "181 relaxations at neighbouring places, 39 NEBs and 42 saddles", "hops": [{"hop": "H moves among the metals", "saddles_on_the_way": 2, "at_the_highest": "a rearrangement on the way", "H_moves_Å": [1.85, 0.64], "film's_change": {"furthest_move": "O by 1.50 Å", "move_over_0.5_Å": "4 O, 1 Zn and 1 In", "bonds_broken": "3 In–O and 1 Zn–O", "bonds_made": "1 In–O and 2 Zn–O"}, "saddle": {"its_unstable_mode_moves_most": "O", "hydrogen": [{"nearest_O_Å": 2.298, "its_metals": "In at 1.74 Å (4 O), Zn at 1.87 Å (4 O)", "other_H_Å": 2.568, "Bader_charge_e": -0.36}, {"nearest_O_Å": 2.653, "its_metals": "Zn at 1.67 Å (3 O), In at 1.83 Å (4 O)", "other_H_Å": 2.568, "Bader_charge_e": -0.42}], "moving_O's_metals": "Zn at 1.87 Å (3 O), In at 2.15 Å (6 O), In at 2.26 Å (6 O)", "atoms_within_3.5_Å_of_the_moving_O_xyz": "O 0.00 0.00 0.00; Zn 1.09 -0.69 -1.36; In -1.52 1.24 0.88; In -0.61 -2.04 0.77; H 0.29 0.03 -2.64; O -2.13 -0.73 1.63; O -0.09 1.39 2.42; O 0.92 -2.62 -0.74; O 0.92 -1.73 2.17; In 1.89 1.55 1.65; O -2.70 1.23 -0.93; In -2.75 -0.78 -1.50; Zn 0.42 -0.34 3.37; O -2.20 -2.56 -0.68; O 2.95 -0.50 -1.77; H -1.25 2.08 -2.50", "imaginary_wavenumber_cm⁻¹": 121}, "end": {"hydrogen_is": "two H on metals", "hydrogen": [{"nearest_O_Å": 2.318, "its_metals": "In at 1.75 Å (4 O), Zn at 1.92 Å (4 O), Zn at 2.12 Å (4 O)", "other_H_Å": 4.138, "Bader_charge_e": -0.38}, {"nearest_O_Å": 2.658, "its_metals": "Zn at 1.68 Å (3 O), In at 1.86 Å (4 O)", "other_H_Å": 4.138, "Bader_charge_e": -0.43}]}, "end_over_the_start_eV": {"r²SCAN": 0.44, "HSE06": 0.43, "DD-PBE0": 0.45, "HISS": 0.48, "HSE06, relaxed": 0.43}, "barrier_eV": {"r²SCAN": 0.68, "HSE06": 0.71, "DD-PBE0": 0.73, "HISS": 0.78, "HSE06, relaxed": 0.71}, "barrier's_range_across_methods": {"eV": 0.1, "percent_of_their_mean": 13}, "zero-point_change_eV": -0.01, "rates": {"100 °C": {"prefactor_THz": 4.1, "log10_of_the_rate_per_second": {"r²SCAN": 3.4, "HSE06": 3.0, "DD-PBE0": 2.7, "HISS": 2.1, "HSE06, relaxed": 3.0}, "range_in_decades": 1.3, "H's_rate_over_D's": 1.0}, "250 °C": {"prefactor_THz": 4.1, "log10_of_the_rate_per_second": {"r²SCAN": 6.0, "HSE06": 5.7, "DD-PBE0": 5.6, "HISS": 5.1, "HSE06, relaxed": 5.7}, "range_in_decades": 0.9, "H's_rate_over_D's": 1.0}, "400 °C": {"prefactor_THz": 4.1, "log10_of_the_rate_per_second": {"r²SCAN": 7.5, "HSE06": 7.3, "DD-PBE0": 7.1, "HISS": 6.8, "HSE06, relaxed": 7.3}, "range_in_decades": 0.7, "H's_rate_over_D's": 1.0}}}, {"hop": "from two H on metals to H₂", "saddles_on_the_way": 3, "H_moves_Å": [1.27, 2.04], "film's_change": {"furthest_move": "O by 1.49 Å", "move_over_0.5_Å": "18 O, 3 In, 4 Zn and 1 Ga", "bonds_broken": "7 In–O, 2 Ga–O and 7 Zn–O", "bonds_made": "3 In–O and 7 Zn–O"}, "saddle": {"its_unstable_mode_moves_most": "H", "hydrogen": [{"nearest_O_Å": 2.497, "its_metals": "In at 1.90 Å (4 O)", "other_H_Å": 1.026, "Bader_charge_e": -0.27}, {"nearest_O_Å": 2.765, "its_metals": "Zn at 1.95 Å (3 O), In at 2.36 Å (4 O)", "other_H_Å": 1.026, "Bader_charge_e": -0.14}], "atoms_within_3.5_Å_of_the_moving_H_xyz": "H 0.00 0.00 0.00; H -0.44 0.92 -0.08; Zn 1.25 -1.14 0.97; In 0.86 -1.43 -1.68; In -1.99 -1.30 0.86; In -0.86 1.61 -1.81; O 0.74 -0.37 2.64; O -0.52 -0.32 -2.73; O -2.18 0.61 1.69; O 1.21 2.39 -1.55; O 3.11 -0.95 0.57; O -2.43 -2.02 -1.03; O 2.30 -0.10 -2.43; O 0.09 -3.31 -0.86; Zn -1.69 2.72 1.23", "imaginary_wavenumber_cm⁻¹": 688}, "end": {"hydrogen_is": "H₂", "hydrogen": [{"nearest_O_Å": 2.284, "other_H_Å": 0.746, "Bader_charge_e": 0.02}, {"nearest_O_Å": 2.215, "other_H_Å": 0.746, "Bader_charge_e": -0.06}], "trapped_electrons": {"of_the_highest_filled_level": "In with 3 O has 19% (and gains 0.71 e), Zn with 3 O has 15% (and gains 0.37 e)", "closest_of_those_metals": "In–Zn at 2.56 Å, against 3.04 in the perfect film"}}, "end_over_the_start_eV": {"r²SCAN": 0.73, "HSE06": 0.95, "DD-PBE0": 1.05, "HISS": 1.31, "HSE06, relaxed": 0.93}, "barrier_eV": {"r²SCAN": 1.45, "HSE06": 1.7, "DD-PBE0": 1.82, "HISS": 2.16, "HSE06, relaxed": 1.69}, "barrier's_range_across_methods": {"eV": 0.71, "percent_of_their_mean": 40}, "zero-point_change_eV": -0.2, "rates": {"100 °C": {"prefactor_THz": 44000.0, "log10_of_the_rate_per_second": {"r²SCAN": -3.0, "HSE06": -6.3, "DD-PBE0": -7.9, "HISS": -12.5, "HSE06, relaxed": -6.2}, "range_in_decades": 9.5, "H's_rate_over_D's": 2.9}, "250 °C": {"prefactor_THz": 13000.0, "log10_of_the_rate_per_second": {"r²SCAN": 2.1, "HSE06": -0.2, "DD-PBE0": -1.4, "HISS": -4.7, "HSE06, relaxed": -0.2}, "range_in_decades": 6.8, "H's_rate_over_D's": 2.1}, "400 °C": {"prefactor_THz": 7600.0, "log10_of_the_rate_per_second": {"r²SCAN": 5.0, "HSE06": 3.2, "DD-PBE0": 2.3, "HISS": -0.3, "HSE06, relaxed": 3.2}, "range_in_decades": 5.3, "H's_rate_over_D's": 1.8}}, "notes": ["Its prefactor is unusually large, as the modes are much softer at the saddle. The harmonic rate may be too high, or another of its saddles may limit it."]}, {"hop": "from two H on metals to one H on metal and a hydroxyl", "saddles_on_the_way": 2, "H_moves_Å": [0.13, 1.88], "film's_change": {"furthest_move": "O by 1.46 Å", "move_over_0.5_Å": "4 O, 1 In and 1 Zn", "bonds_broken": "3 In–O and 1 Zn–O", "bonds_made": "1 In–O and 2 Zn–O"}, "saddle": {"its_unstable_mode_moves_most": "H", "hydrogen": [{"nearest_O_Å": 2.293, "its_metals": "In at 1.74 Å (4 O), Zn at 1.89 Å (4 O)", "other_H_Å": 3.493, "Bader_charge_e": -0.35}, {"nearest_O_Å": 1.44, "next_O_Å": 2.39, "between_those_O_Å": 3.4, "nearest_O's_metals": "In at 2.06 Å (5 O), In at 2.13 Å (6 O), In at 2.23 Å (4 O)", "its_metals": "Zn at 1.81 Å (3 O), In at 1.88 Å (4 O)", "other_H_Å": 3.493, "Bader_charge_e": 0.0}], "atoms_within_3.5_Å_of_the_moving_H_xyz": "H 0.00 0.00 0.00; O 0.43 0.42 -1.31; Zn -0.45 -0.59 1.65; In -1.35 -0.88 -0.97; O 1.52 -0.61 1.74; In 1.44 2.15 -0.86; O 2.03 -2.23 -0.77; In 1.81 -0.76 -2.43; O -0.35 -1.89 -2.50; Zn 2.13 1.11 2.08; O -0.72 3.01 -0.91; Ga 2.57 -1.87 0.93; O -2.69 0.25 -2.01; O -1.19 0.36 3.14; O -2.23 -2.57 -0.02; H -2.74 2.07 0.66", "imaginary_wavenumber_cm⁻¹": 1247}, "end": {"hydrogen_is": "one H on metal and a hydroxyl", "hydrogen": [{"nearest_O_Å": 2.34, "its_metals": "In at 1.73 Å (4 O), Zn at 1.93 Å (4 O)", "other_H_Å": 4.235, "Bader_charge_e": -0.34}, {"nearest_O_Å": 1.011, "next_O_Å": 1.59, "between_those_O_Å": 2.6, "nearest_O's_metals": "In at 2.13 Å (5 O), In at 2.24 Å (6 O), In at 2.26 Å (4 O)", "other_H_Å": 4.235, "Bader_charge_e": 0.61}], "trapped_electrons": {"of_the_highest_filled_level": "In with 4 O has 19% (and gains 0.67 e), Zn with 3 O has 16% (and gains 0.34 e), In with 4 O has 5% (and gains 0.21 e)", "closest_of_those_metals": "In–Zn at 2.62 Å, against 3.04 in the perfect film"}}, "end_over_the_start_eV": {"r²SCAN": 0.2, "HSE06": 0.16, "DD-PBE0": 0.23, "HISS": 0.51, "HSE06, relaxed": 0.15}, "barrier_eV": {"r²SCAN": 1.68, "HSE06": 1.72, "DD-PBE0": 1.78, "HISS": 1.99, "HSE06, relaxed": 1.71}, "barrier's_range_across_methods": {"eV": 0.31, "percent_of_their_mean": 17}, "zero-point_change_eV": -0.1, "rates": {"100 °C": {"prefactor_THz": 580.0, "log10_of_the_rate_per_second": {"r²SCAN": -7.9, "HSE06": -8.5, "DD-PBE0": -9.3, "HISS": -12.1, "HSE06, relaxed": -8.4}, "range_in_decades": 4.2, "H's_rate_over_D's": 3.9}, "250 °C": {"prefactor_THz": 170.0, "log10_of_the_rate_per_second": {"r²SCAN": -1.9, "HSE06": -2.4, "DD-PBE0": -2.9, "HISS": -4.9, "HSE06, relaxed": -2.3}, "range_in_decades": 3.0, "H's_rate_over_D's": 2.2}, "400 °C": {"prefactor_THz": 110.0, "log10_of_the_rate_per_second": {"r²SCAN": 1.5, "HSE06": 1.1, "DD-PBE0": 0.7, "HISS": -0.8, "HSE06, relaxed": 1.2}, "range_in_decades": 2.3, "H's_rate_over_D's": 1.8}}}]}], "note_on_the_runs": "A run of rough relaxations has up to four, with the time of all and the steps of the longest.", "run_times": ["rough r²SCAN relaxations of a search, in our DFT code, 48 runs (163 atoms): 214 to 911 s each on 8 vCPUs (AMD EPYC, Intel Xeon).", "rough r²SCAN bands, with their saddles and descents, in our DFT code, 39 runs (163 atoms): 141 to 2,430 s each on 8 vCPUs (AMD EPYC).", "r²SCAN saddle search and single point, in our DFT code, 3 runs (163 atoms): 247 to 268 s each on 8 vCPUs (AMD EPYC).", "single points in HSE06, DD-PBE0, HISS, with the search for lower states, in our DFT code, 6 runs (163 atoms): 41 to 65 s each on one H200.", "HSE06 saddle search and single point, in our DFT code, 3 runs (163 atoms): 25 to 42 s each on one H200.", "r²SCAN relaxation and single point, in our DFT code, 3 runs (163 atoms): 202 to 305 s each on 8 vCPUs (AMD EPYC).", "HSE06 relaxation and single point, in our DFT code, 3 runs (163 atoms): 21 to 34 s each on one H200.", "the whole cell's rough r²SCAN force constants, by finite differences, in our DFT code, 4 runs (163 atoms): 171 to 230 s each on one H200."]}